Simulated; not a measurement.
{"series": "Interstitials at the coherent twin boundary on (1 1 1) in zinc-blende BAs", "what_changes": "the guest", "about": "These values are gathered from the members' own records, and the series may have further members that aren't given here. A pair of members is compared in the methods that have both. The methods disagree on it if two put it in opposite orders, each by more than any stated margin, and it's otherwise too close to tell if one is within that margin. Signs are counted likewise. A percentage is null where the mean size is within the margin. Agreement between methods doesn't show that they're right.", "quantities": [{"quantity": "the segregation energy on the lowest site found in the fault's own layers, in eV", "methods_and_checks": [{"for": ["interstitial He, neutral"], "about": "Each energy is against a site far from the fault, and is negative where the fault binds the guest. r²SCAN relaxed a member in VASP 6.6.1, with plane waves and PAW, and any other functional is a single point on that structure, scaled to its own volume but for HSE06, which had one k-point and adds r²SCAN's change from that to its mesh. No segregation energy has been checked against a measurement. Any checks and tests that are quoted were made in another program, our DFT code, on like cells. On 33 cases in semiconductors, the two programs' segregation energies differed on average by 0.005 eV (2%) in r²SCAN and 0.004 (2%) in HSE06, and at most by 0.04 of 1.5 eV."}, {"for": ["interstitial Li, at a charge of +1", "interstitial Cu, at a charge of +1"], "about": "Each energy is against a site far from the fault, and is negative where the fault binds the guest. The fault is polar: in r²SCAN an electron's potential energy steps by −0.027 eV across it, as the height rises towards the cation face. So a positive guest lies 0.027 eV higher anywhere above the fault, until free carriers screen the step. Its energies are shifted to count from the crystal on the other side, with the repeated cell's own field taken out. Every method takes r²SCAN's step, so they agree more than they otherwise would. r²SCAN relaxed a member in VASP 6.6.1, with plane waves and PAW, and any other functional is a single point on that structure, scaled to its own volume but for HSE06, which had one k-point and adds r²SCAN's change from that to its mesh. No segregation energy has been checked against a measurement. Any checks and tests that are quoted were made in another program, our DFT code, on like cells. On 33 cases in semiconductors, the two programs' segregation energies differed on average by 0.005 eV (2%) in r²SCAN and 0.004 (2%) in HSE06, and at most by 0.04 of 1.5 eV."}], "members": [{"member": "interstitial He, neutral", "r2SCAN": -0.426, "HSE06": -0.414, "PBEsol": -0.378}, {"member": "interstitial Li, at a charge of +1", "r2SCAN": 0.015, "HSE06": 0.019, "PBEsol": 0.018}, {"member": "interstitial Cu, at a charge of +1", "r2SCAN": 0.004, "HSE06": 0.01, "PBEsol": 0.007}], "agreement": {"margin": 0.01, "all methods": {"on_each_member's_sign": {"agree": 2, "disagree": 0, "too_close_to_tell": 1}, "on_each_pair's_order": {"agree": 2, "disagree": 0, "too_close_to_tell": 1}}, "HSE06 against r2SCAN": {"on_each_member's_sign": {"agree": 2, "disagree": 0, "too_close_to_tell": 1}, "on_each_pair's_order": {"agree": 2, "disagree": 0, "too_close_to_tell": 1}, "mean_difference": 0.00733, "mean_absolute_difference_as_percent_of_the_mean_size": 4.9, "mean_absolute_difference_in_changes_between_members_as_percent_of_their_mean_size": 1.8}, "PBEsol against r2SCAN": {"on_each_member's_sign": {"agree": 2, "disagree": 0, "too_close_to_tell": 1}, "on_each_pair's_order": {"agree": 3, "disagree": 0}, "mean_difference": 0.018, "mean_absolute_difference_as_percent_of_the_mean_size": 12.1, "mean_absolute_difference_in_changes_between_members_as_percent_of_their_mean_size": 10.2}}}]}